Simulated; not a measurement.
{"material": "amorphous As₂₉Ge₇Te₆₄", "family": "chalcogenide glasses", "design": {"Ge": 7, "As": 29, "Sb": 0, "Si": 0, "Ga": 0, "chalcogens": {"Te": 100}}, "nominal_atomic_percent": {"As": 29, "Ge": 7, "Te": 64.0}, "method": "One small cell of this glass, which a learned potential quenched from the melt. r²SCAN-D3 in the DFT code relaxed the atoms without spin, in a cell whose volume the potential had set, and HSE06 was run on the result. A gap lies between a cell's highest filled and lowest empty levels at Γ. The gap without tail states leaves about four orbitals per hundred atoms out of each band. The formation energy is from the elements' crystals, with no correction. The quench is many orders of magnitude faster than any real melt's, and the glass has no hydrogen or pores, so a deposited film may be denser or lighter. This composition may crystallise or unmix when it is really melted. In tests r²SCAN-D3 lowered the potential's resting cells by 20 to 75 meV/atom, so the potential's structures are approximate.", "check_against_measurements": "None of these values has been checked against measurements.", "atoms_in_the_cell": {"As": 24, "Ge": 6, "Te": 53}, "shows_crystalline_order": false, "formation_energy_ev_per_atom": 0.103, "r2scan_gap_ev": 0.57, "r2scan_gap_without_tail_states_ev": 0.987, "hse06_gap_ev": 0.847, "hse06_gap_without_tail_states_ev": 1.308, "relaxation": {"converged": true, "steps": 26, "energy_change_ev": -2.982, "largest_force_left_ev_per_angstrom": 0.048}, "structure_from_the_learned_potential": {"cubic_cell_side_angstrom": 14.055, "positions_angstrom": {"As": [[2.198, 11.752, 9.644], [10.161, 6.292, 3.677], [5.395, 1.842, 11.793], [9.964, 4.02, 6.45], [4.686, 7.519, 13.096], [0.012, 2.78, 13.55], [1.035, 2.93, 2.884], [2.401, 13.15, 3.269], [12.306, 6.567, 12.466], [5.996, 9.112, 8.534], [4.256, 0.462, 6.695], [9.19, 2.181, 3.286], [8.473, 8.745, 0.456], [10.546, 10.002, 1.121], [9.254, 2.324, 9.773], [2.965, 9.53, 10.493], [9.09, 11.954, 1.796], [6.209, 5.787, 7.129], [12.016, 4.782, 3.009], [13.761, 11.737, 10.015], [4.018, 1.623, 0.792], [4.426, 7.613, 7.315], [1.212, 9.178, 12.254], [10.926, 1.312, 8.214]], "Ge": [[11.478, 8.758, 11.598], [13.496, 12.218, 7.583], [3.017, 1.452, 3.042], [2.285, 6.967, 12.732], [2.21, 13.384, 5.731], [5.436, 2.867, 9.521]], "Te": [[11.173, 6.329, 6.137], [1.726, 5.402, 10.682], [2.662, 5.817, 4.778], [10.407, 12.721, 4.01], [4.28, 8.173, 1.573], [1.505, 10.964, 6.504], [10.332, 14.045, 0.781], [8.009, 10.817, 11.116], [11.006, 11.506, 6.959], [1.366, 9.497, 2.623], [13.201, 11.224, 3.104], [10.149, 13.03, 9.186], [4.809, 2.201, 4.775], [9.392, 5.005, 9.697], [12.865, 9.291, 9.433], [10.814, 3.696, 0.904], [1.909, 8.035, 8.613], [11.961, 2.514, 11.959], [6.847, 10.64, 13.626], [9.009, 13.985, 12.398], [2.008, 2.875, 11.827], [7.863, 7.808, 7.198], [0.021, 0.518, 6.536], [8.335, 0.276, 4.942], [4.394, 9.202, 5.169], [12.033, 9.329, 4.792], [5.75, 5.458, 9.732], [13.496, 0.821, 2.683], [11.979, 5.738, 9.333], [11.473, 2.654, 4.648], [5.101, 3.924, 1.617], [3.18, 2.187, 8.384], [9.952, 5.843, 13.416], [4.868, 12.266, 3.187], [8.964, 8.227, 11.005], [7.89, 9.04, 3.024], [5.603, 11.069, 6.841], [5.956, 13.979, 1.271], [5.549, 5.033, 13.125], [11.736, 10.903, 13.022], [0.392, 0.239, 0.105], [13.045, 7.426, 0.832], [0.996, 3.673, 5.395], [5.486, 13.428, 10.907], [2.347, 10.758, 14.007], [7.748, 2.396, 12.852], [1.246, 5.82, 0.773], [6.313, 6.716, 2.815], [8.239, 4.47, 4.415], [7.336, 1.976, 7.994], [13.156, 1.713, 9.577], [2.857, 13.067, 11.878], [0.412, 7.576, 4.584]]}}, "structure_relaxed_by_dft": {"cubic_cell_side_angstrom": 14.055, "positions_angstrom": {"As": [[2.39, 11.571, 9.723], [10.172, 6.923, 3.769], [5.271, 1.523, 11.762], [10.185, 4.018, 6.354], [4.543, 7.185, 12.905], [13.762, 2.727, 13.946], [1.042, 2.702, 3.006], [2.763, 13.195, 3.492], [12.073, 6.748, 12.281], [5.886, 8.637, 8.543], [4.288, 0.57, 6.925], [8.974, 2.454, 3.2], [8.415, 8.893, 0.609], [10.385, 10.332, 0.993], [9.268, 2.329, 9.836], [3.039, 9.275, 10.411], [9.039, 12.378, 1.548], [5.517, 5.566, 7.335], [11.805, 5.495, 2.542], [13.949, 11.721, 10.107], [4.245, 1.892, 1.0], [4.18, 7.638, 7.05], [1.171, 8.836, 12.045], [11.068, 1.259, 8.446]], "Ge": [[11.411, 8.937, 11.31], [13.684, 12.008, 7.628], [3.199, 1.509, 3.175], [2.143, 6.645, 12.67], [2.261, 13.472, 5.903], [5.465, 2.806, 9.672]], "Te": [[11.236, 6.433, 6.148], [1.578, 4.977, 10.724], [2.522, 5.611, 4.765], [10.03, 12.343, 4.013], [4.27, 8.41, 1.193], [1.779, 10.95, 6.513], [10.603, 0.204, 0.601], [7.831, 10.745, 10.819], [11.212, 11.309, 7.014], [1.435, 9.219, 2.785], [13.415, 11.019, 3.092], [10.34, 12.854, 9.134], [4.777, 2.359, 5.046], [9.414, 4.863, 8.911], [13.2, 9.25, 9.429], [10.196, 4.422, 0.721], [1.994, 7.714, 8.539], [11.819, 2.826, 12.172], [6.538, 10.122, 13.202], [9.219, 13.557, 12.383], [1.833, 2.794, 12.428], [7.441, 7.268, 6.852], [13.956, 0.392, 6.588], [8.773, 0.541, 5.026], [4.947, 10.372, 5.172], [11.733, 9.142, 4.411], [5.723, 5.374, 9.978], [13.895, 0.285, 2.948], [12.037, 5.596, 9.335], [11.489, 3.081, 3.754], [5.375, 4.116, 1.884], [3.118, 2.179, 8.642], [9.55, 6.243, 12.754], [5.386, 12.924, 4.117], [9.187, 8.443, 10.039], [7.567, 9.54, 3.038], [6.023, 11.066, 7.671], [6.231, 0.173, 1.2], [6.024, 5.095, 13.445], [11.418, 11.176, 12.74], [0.525, 0.201, 0.245], [12.919, 7.843, 0.559], [0.921, 3.497, 5.492], [5.701, 13.404, 10.446], [1.975, 10.439, 13.983], [7.54, 1.731, 13.123], [0.812, 5.898, 0.726], [6.061, 7.206, 3.003], [8.101, 4.406, 4.777], [7.341, 1.84, 8.091], [13.157, 1.712, 9.976], [3.583, 12.164, 12.057], [0.326, 7.455, 4.774]]}}, "run_times": ["a learned potential's quench at 0.5 K/ps in LAMMPS, 4 melts to a run, 4 runs (400 atoms): 7,585 to 7,648 s each on 4 vCPUs (AMD EPYC).", "a learned potential's quench of 6 small cells in LAMMPS (83 atoms): 212 s on 4 vCPUs (AMD EPYC).", "r²SCAN-D3 relaxation, 6 runs (81 to 83 atoms): 149 to 409 s each on 16 vCPUs (AMD EPYC, Intel Xeon).", "r²SCAN-D3 single point, 6 runs (81 to 83 atoms): 20 to 64 s each on 16 vCPUs (AMD EPYC, Intel Xeon).", "HSE06 single point, 6 runs (81 to 83 atoms): 241 to 657 s each on 16 vCPUs (AMD EPYC, Intel Xeon)."]}